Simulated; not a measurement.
{"film": "amorphous In–Ga–Zn oxide (In:Ga:Zn = 1:4:1)", "defect": "an added N₂ molecule", "series": "N₂ molecules in amorphous In–Ga–Zn oxide (In:Ga:Zn = 1:4:1), from site to site", "method": "Plane-wave PAW DFT in our DFT code, at the one k-point (¼, ¼, ¼) and at the film's own fixed lattice. r²SCAN found the structures, with the middle of a smooth cutoff at 330 eV in the searches and then at 540 eV. HSE06, DD-PBE0 and HISS are single points at those structures, at 510 eV. DD-PBE0 has 1/ε∞ = 0.294 of exact exchange, by the film's calculated ε∞, and HISS is a double range-separated hybrid. An even number of electrons was relaxed without spin, and then tested for a lower magnetic state in r²SCAN, but not in the hybrids. \"HSE06, relaxed\" is no single point, but has each structure converged again in HSE06. At each charge DFT relaxed starting structures about the site. Where a first round of those gave a form of the wanted sort, with an even number of electrons, a learned potential proposed more. The lowest form of that sort was taken, which needn't be the lowest in the cell. Where hops were searched, it then settled, step by step, into any lower minimum that it reaches with its charge kept, either over less than 0.2 eV or, if that minimum is no hop away, by a way no higher than its lowest hop. The film wasn't annealed about it. Only whole, neutral N₂ was searched. The first starts lay within about 3.5 Å of the chosen O, and were followed wherever they relaxed to. No dispersion correction was added, which would lower a molecule's energy in the film. Its turning and rattling are treated as harmonic vibrations, which is crude in a wide void. A hop moves the defect by over 1.5 Å, or changes which anions are bonded to each other. It keeps its charge all the way, and in r²SCAN has a barrier back of at least 0.15 eV. Ways on which the charge leaves for a band weren't aimed at, and don't count. A hop may only cross the void that it's in, and leaving that can take several times as much, so the lowest doesn't show how mobile it is. It starts beside its cell's widest void, so the barriers to leaving that are probably higher than those between narrower places. A hop's barrier is r²SCAN's highest saddle over the start, with no zero-point energy or correction for images. Where it has several, those within 0.1 eV of that one were tested too, and some lower ones, as where its prefactor is large. Its rate adds the waiting time over any of them that lengthens the wait by a quarter or more in some method. An untested one may still be the slowest. A rate is along that one way, and counts no time in any minimum but the start. A hop's end may fall further. A single hop may be undone, so these aren't the activation energies of diffusion. Climbing-image nudged elastic bands (NEBs) ran towards the likeliest neighbouring minima. A saddle was sought at each hump, and any that converged was relaxed down both sides, until saddles, or NEBs with no hump, joined the two ends, or a few rounds had run. The lowest hops found are given, with each sort of end in turn. Rates are from harmonic transition-state theory with quantum modes and no thermal expansion, times Skodje and Truhlar's tunnelling factor for a parabolic barrier. A prefactor is one saddle's rate divided by exp(−barrier/kT), so it includes the zero-point energy, which the barrier leaves out. Every method's rate has r²SCAN's prefactor, in which any other mode within 15 cm⁻¹ of zero counts as 15. The modes are the whole cell's, at the lower cutoff. Structures and charges are r²SCAN's. A way that was still unjoined after a few rounds of NEBs was dropped, unless those put it under every joined hop, in which case more were run. In, Ga and Zn count as bonded to O, F or N within 2.65, 2.35 and 2.5 Å, and to Cl within 0.35 more. Two anions are bonded within 2.1 Å, or 2.3 with Cl. A metal's count of O leaves out an added O₂. Its bond to O is broken or made if it passes that length by 0.15 Å on both sides.", "film's_making": "The film is modelled by 8 cubic, periodic and stoichiometric cells of 174 atoms, with no surface and no hydrogen of their own. A learned potential cooled each from a melt, at 10 K/ps from 1,900 to 700 K, at no pressure. r²SCAN relaxed the cells to zero pressure, though a cube keeps a shear stress of about 1 GPa, and aged them: it put a vacancy (neutral, and +2) or a proton at each O, or a hydride beside each metal atom, relaxed, undid that and relaxed again, and kept any form that was over 0.04 eV lower with no O–O or metal–metal bond. A wider search can still find lower ones. A sputtered or ALD film isn't made so, and its structure may differ.", "known_errors": "At 14 sites of seven such defects in two compositions, r²SCAN's search was repeated with about twice the starts and paths. Two, of F and Cl in an O's place, found lower starts and hadn't ended. Of the others' 14 lowest barriers, eight stayed within 0.05 eV, and six fell, by 3 to 23%, so a lower hop is often missed. Converged again in cells four times as large, in r²SCAN at the lower cutoff, 13 barriers moved by 0.06 eV (root mean square; 4% of their mean), and one of them by about 20%. Another, which moves 26 atoms, didn't converge there. At the same structures, 94 r²SCAN barriers, none of them O₂'s, differed in VASP by 0.05 eV (root mean square; 4% of their mean), and the oxide ion's by 9%. Against the RPA at the same structures, 131 barriers of F, Cl, N₂ and the oxide ion differed by 8% in r²SCAN, 4% in HSE06, 5% in DD-PBE0 and 14% in HISS (root mean squares, over their mean of 1.3 eV). These defects' prefactors weren't tested, and nor was the harmonic approximation.", "lab_check": "We know of no measured barrier or rate that is surely this defect's, so these values are unchecked.", "cell": {"atoms": "In12 Ga48 Zn12 O102", "side_Å": 12.8, "film's_density_g/cm³": 5.53}, "site": "cell 8, site 129, an O that was chosen beside its cell's widest void", "charges": [{"charge": "0", "start": {"it_is": "an N₂ molecule", "bonds": ["N–N at 1.095 Å"], "its_anions": [{"atom": "N", "its_metals_(and_how_many_O_each_has)": "none", "Bader_charge_e": -0.09}, {"atom": "N", "its_metals_(and_how_many_O_each_has)": "none", "Bader_charge_e": -0.04}]}, "search": "12 relaxations at neighbouring places, 10 NEBs and 10 saddles, some of which may be the same", "hops": [{"hop": "N₂ moves to another place", "its_move_Å": 2.65, "saddles_on_the_way": 2, "film's_change": {"furthest_move": "N by 2.85 Å", "move_over_0.5_Å": "2 N and 1 O", "bonds_broken": "1 Ga–O"}, "saddle": {"its_unstable_mode_moves_most": "N", "bonds": ["N–N at 1.100 Å"], "its_anions": [{"atom": "N", "its_metals_(and_how_many_O_each_has)": "Zn at 2.24 Å (5 O)", "Bader_charge_e": -0.13}, {"atom": "N", "its_metals_(and_how_many_O_each_has)": "none", "Bader_charge_e": 0.01}], "atoms_within_3.5_Å_of_the_moving_N_xyz": "N 0.00 0.00 0.00; N -0.35 0.77 -0.70; Zn -1.22 0.24 1.86; O -2.43 -0.53 0.42; O 2.38 0.45 0.90; Ga 1.97 1.71 -0.38; O -0.93 -0.94 -2.29; Ga -1.99 -1.69 -0.95; O 0.63 2.69 0.39; O 0.22 -1.24 2.55; O 1.76 1.00 -2.10; Ga 1.73 -0.16 2.57; O -1.06 -3.07 -0.19; O 0.32 1.45 2.95; In 1.02 -0.65 -3.27", "imaginary_wavenumber_cm⁻¹": 81}, "end": {"it_is": "an N₂ molecule", "bonds": ["N–N at 1.095 Å"], "its_anions": [{"atom": "N", "its_metals_(and_how_many_O_each_has)": "Zn at 2.41 Å (5 O)", "Bader_charge_e": -0.06}, {"atom": "N", "its_metals_(and_how_many_O_each_has)": "none", "Bader_charge_e": -0.07}]}, "end_over_the_start_eV": {"r²SCAN": 0.76, "HSE06": 0.75, "DD-PBE0": 0.76, "HISS": 0.8, "HSE06, relaxed": 0.74}, "barrier_eV": {"r²SCAN": 1.05, "HSE06": 1.04, "DD-PBE0": 1.05, "HISS": 1.08, "HSE06, relaxed": 1.03}, "barrier's_range_across_methods": {"eV": 0.04, "percent_of_their_mean": 4}, "zero-point_change_eV": -0.01, "rates": {"100 °C": {"prefactor_THz": 23.0, "log10_of_the_rate_per_second": {"r²SCAN": -0.9, "HSE06": -0.7, "DD-PBE0": -0.8, "HISS": -1.2, "HSE06, relaxed": -0.6}, "range_in_decades": 0.6}, "250 °C": {"prefactor_THz": 24.0, "log10_of_the_rate_per_second": {"r²SCAN": 3.2, "HSE06": 3.4, "DD-PBE0": 3.3, "HISS": 3.0, "HSE06, relaxed": 3.4}, "range_in_decades": 0.4}, "400 °C": {"prefactor_THz": 24.0, "log10_of_the_rate_per_second": {"r²SCAN": 5.5, "HSE06": 5.6, "DD-PBE0": 5.5, "HISS": 5.3, "HSE06, relaxed": 5.6}, "range_in_decades": 0.3}}}], "barriers_of_the_other_hops_that_were_found,_in_r²SCAN_at_the_lower_cutoff_eV": [2.73, 3.51]}], "note_on_the_runs": "A run of rough relaxations has up to four, with the time of all and the steps of the longest.", "run_times": ["rough r²SCAN relaxations of a search, in our DFT code, 3 runs (176 atoms): 652 to 1,224 s each on 4 vCPUs (AMD EPYC, Intel Xeon).", "rough r²SCAN bands, with their saddles and descents, in our DFT code, 10 runs (176 atoms): 482 to 5,166 s each on 4 vCPUs (AMD EPYC, AMD EPYC 9755, Intel Xeon).", "r²SCAN saddle search and single point, in our DFT code (176 atoms): 258 s on 8 vCPUs (AMD EPYC).", "single points in HSE06, DD-PBE0, HISS, with the search for lower states, in our DFT code, 2 runs (176 atoms): 39 to 41 s each on one H100.", "HSE06 saddle search and single point, in our DFT code (176 atoms): 49 s on one H100.", "r²SCAN relaxation and single point, in our DFT code (176 atoms): 302 s on 8 vCPUs (AMD EPYC 9755).", "HSE06 relaxation and single point, in our DFT code (176 atoms): 28 s on one H100.", "the whole cell's rough r²SCAN force constants, by finite differences, in our DFT code, 2 runs (176 atoms): 214 to 217 s each on one H100."]}